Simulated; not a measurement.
{"series": "Diffusion of Sc along the Σ11 (113)[1-10] symmetric tilt boundary of metals", "what_changes": "the host", "about": "These values are gathered from the members' own records, and the series may have further members that aren't given here. A pair of members is compared in the methods that have both. The methods disagree on it if two put it in opposite orders, each by more than any stated margin, and it's otherwise too close to tell if one is within that margin. Signs are counted likewise. A percentage is null where the mean size is within the margin. Agreement between methods doesn't show that they're right.", "quantities": [{"quantity": "activation energy in the easiest direction, in eV", "methods_and_checks": ["r²SCAN forms and saddles in the DFT code, from a learned potential's search, with the other methods as single points on those structures, scaled to their own lattices. They're at 0 K, with one defect in a small periodic cell. Each activation energy counts from the lowest state in its own cell, so a boundary that binds the mover can have a higher one than the crystal and still carry more. H, B, C, N and O were made to travel only as interstitials. This sort missed its lab check, of activation energies in metals. Differences between guests in one metal were off by 0.41 eV, or 148% of their measured size. Differences between metals' self-diffusion were off by 0.50 eV, or 54% of their measured size. Most guests' measurements are of the triple product, which includes segregation, and were compared with the route's top over the guest in the perfect crystal. The median of three of our higher-energy boundaries stood for a polycrystal. Each was taken in its easiest direction, though a real polycrystal needs the harder ones too."], "members": [{"member": "Cu (fcc)", "r²SCAN": 1.4, "PBEsol": 1.48, "RPBE": 1.21}, {"member": "Rh (fcc)", "r²SCAN": 2.42, "PBEsol": 2.65, "RPBE": 2.24}, {"member": "Ir (fcc)", "r²SCAN": 2.89, "PBEsol": 3.1, "RPBE": 2.7}], "agreement": {"margin": 0.05, "all methods": {"on_each_member's_sign": {"agree": 3, "disagree": 0}, "on_each_pair's_order": {"agree": 3, "disagree": 0}}, "PBEsol against r²SCAN": {"on_each_member's_sign": {"agree": 3, "disagree": 0}, "on_each_pair's_order": {"agree": 3, "disagree": 0}, "mean_difference": 0.173, "mean_absolute_difference_as_percent_of_the_mean_size": 7.7, "mean_absolute_difference_in_changes_between_members_as_percent_of_their_mean_size": 10.1}, "RPBE against r²SCAN": {"on_each_member's_sign": {"agree": 3, "disagree": 0}, "on_each_pair's_order": {"agree": 3, "disagree": 0}, "mean_difference": -0.187, "mean_absolute_difference_as_percent_of_the_mean_size": 8.3, "mean_absolute_difference_in_changes_between_members_as_percent_of_their_mean_size": 0.7}}}, {"quantity": "segregation energy of the lowest state, in eV (negative where it's bound)", "methods_and_checks": ["r²SCAN forms and saddles in the DFT code, from a learned potential's search, with the other methods as single points on those structures, scaled to their own lattices. They're at 0 K, with one defect in a small periodic cell. Each activation energy counts from the lowest state in its own cell, so a boundary that binds the mover can have a higher one than the crystal and still carry more. H, B, C, N and O were made to travel only as interstitials. This sort missed its lab check, of activation energies in metals. Differences between guests in one metal were off by 0.41 eV, or 148% of their measured size. Differences between metals' self-diffusion were off by 0.50 eV, or 54% of their measured size. Most guests' measurements are of the triple product, which includes segregation, and were compared with the route's top over the guest in the perfect crystal. The median of three of our higher-energy boundaries stood for a polycrystal. Each was taken in its easiest direction, though a real polycrystal needs the harder ones too."], "members": [{"member": "Cu (fcc)", "r²SCAN": -0.35, "PBEsol": -0.36, "RPBE": -0.3}, {"member": "Rh (fcc)", "r²SCAN": -0.24, "PBEsol": -0.27, "RPBE": -0.24}, {"member": "Ir (fcc)", "r²SCAN": -0.28, "PBEsol": -0.3, "RPBE": -0.29}], "agreement": {"margin": 0.05, "all methods": {"on_each_member's_sign": {"agree": 3, "disagree": 0}, "on_each_pair's_order": {"agree": 1, "disagree": 0, "too_close_to_tell": 2}}, "PBEsol against r²SCAN": {"on_each_member's_sign": {"agree": 3, "disagree": 0}, "on_each_pair's_order": {"agree": 2, "disagree": 0, "too_close_to_tell": 1}, "mean_difference": -0.02, "mean_absolute_difference_as_percent_of_the_mean_size": 6.9, "mean_absolute_difference_in_changes_between_members_as_percent_of_their_mean_size": 18.2}, "RPBE against r²SCAN": {"on_each_member's_sign": {"agree": 3, "disagree": 0}, "on_each_pair's_order": {"agree": 1, "disagree": 0, "too_close_to_tell": 2}, "mean_difference": 0.0133, "mean_absolute_difference_as_percent_of_the_mean_size": 6.9, "mean_absolute_difference_in_changes_between_members_as_percent_of_their_mean_size": 54.5}}}, {"quantity": "activation energy in the easiest direction less the perfect crystal's, in eV", "methods_and_checks": ["r²SCAN forms and saddles in the DFT code, from a learned potential's search, with the other methods as single points on those structures, scaled to their own lattices. They're at 0 K, with one defect in a small periodic cell. Each activation energy counts from the lowest state in its own cell, so a boundary that binds the mover can have a higher one than the crystal and still carry more. H, B, C, N and O were made to travel only as interstitials. This sort missed its lab check, of activation energies in metals. Differences between guests in one metal were off by 0.41 eV, or 148% of their measured size. Differences between metals' self-diffusion were off by 0.50 eV, or 54% of their measured size. Most guests' measurements are of the triple product, which includes segregation, and were compared with the route's top over the guest in the perfect crystal. The median of three of our higher-energy boundaries stood for a polycrystal. Each was taken in its easiest direction, though a real polycrystal needs the harder ones too."], "members": [{"member": "Cu (fcc)", "r²SCAN": -0.22, "PBEsol": -0.25, "RPBE": -0.21}, {"member": "Rh (fcc)", "r²SCAN": -1.09, "PBEsol": -1.2, "RPBE": -1.0}, {"member": "Ir (fcc)", "r²SCAN": -1.29, "PBEsol": -1.44, "RPBE": -1.21}], "agreement": {"margin": 0.05, "all methods": {"on_each_member's_sign": {"agree": 3, "disagree": 0}, "on_each_pair's_order": {"agree": 3, "disagree": 0}}, "PBEsol against r²SCAN": {"on_each_member's_sign": {"agree": 3, "disagree": 0}, "on_each_pair's_order": {"agree": 3, "disagree": 0}, "mean_difference": -0.0967, "mean_absolute_difference_as_percent_of_the_mean_size": 11.2, "mean_absolute_difference_in_changes_between_members_as_percent_of_their_mean_size": 11.2}, "RPBE against r²SCAN": {"on_each_member's_sign": {"agree": 3, "disagree": 0}, "on_each_pair's_order": {"agree": 3, "disagree": 0}, "mean_difference": 0.06, "mean_absolute_difference_as_percent_of_the_mean_size": 6.9, "mean_absolute_difference_in_changes_between_members_as_percent_of_their_mean_size": 7.5}}}, {"quantity": "activation energy of that mover's dilute flux in the easiest direction less the perfect crystal's, in eV (with the segregation energy counted)", "methods_and_checks": ["r²SCAN forms and saddles in the DFT code, from a learned potential's search, with the other methods as single points on those structures, scaled to their own lattices. They're at 0 K, with one defect in a small periodic cell. Each activation energy counts from the lowest state in its own cell, so a boundary that binds the mover can have a higher one than the crystal and still carry more. H, B, C, N and O were made to travel only as interstitials. This sort missed its lab check, of activation energies in metals. Differences between guests in one metal were off by 0.41 eV, or 148% of their measured size. Differences between metals' self-diffusion were off by 0.50 eV, or 54% of their measured size. Most guests' measurements are of the triple product, which includes segregation, and were compared with the route's top over the guest in the perfect crystal. The median of three of our higher-energy boundaries stood for a polycrystal. Each was taken in its easiest direction, though a real polycrystal needs the harder ones too."], "members": [{"member": "Cu (fcc)", "r²SCAN": -0.58, "PBEsol": -0.61, "RPBE": -0.51}, {"member": "Rh (fcc)", "r²SCAN": -1.33, "PBEsol": -1.47, "RPBE": -1.24}, {"member": "Ir (fcc)", "r²SCAN": -1.57, "PBEsol": -1.73, "RPBE": -1.5}], "agreement": {"margin": 0.05, "all methods": {"on_each_member's_sign": {"agree": 3, "disagree": 0}, "on_each_pair's_order": {"agree": 3, "disagree": 0}}, "PBEsol against r²SCAN": {"on_each_member's_sign": {"agree": 3, "disagree": 0}, "on_each_pair's_order": {"agree": 3, "disagree": 0}, "mean_difference": -0.11, "mean_absolute_difference_as_percent_of_the_mean_size": 9.5, "mean_absolute_difference_in_changes_between_members_as_percent_of_their_mean_size": 13.1}, "RPBE against r²SCAN": {"on_each_member's_sign": {"agree": 3, "disagree": 0}, "on_each_pair's_order": {"agree": 3, "disagree": 0}, "mean_difference": 0.0767, "mean_absolute_difference_as_percent_of_the_mean_size": 6.6, "mean_absolute_difference_in_changes_between_members_as_percent_of_their_mean_size": 2.0}}}]}